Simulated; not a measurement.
{"material": "P-3m1 CaCd₂Sb₂(0001) on P-3m1 HfS₂(0001)", "family": "junctions of semiconductors and insulators", "design": {"substrate": "HfS2", "film": "CaCd2Sb2", "fit": 1}, "method": "One abrupt interface between two stoichiometric slabs in vacuum, at 0 K, with the film strained to the substrate. Indices are on the axes of each space group's standard setting. Each crystal was relaxed beforehand in r²SCAN+rVV10 in VASP. The learned potential PET-MAD ranked its faces and endings, and with D3 chose the arrangement, and but for magnetic metals and some other magnets set the film's thinning and inner displacements and each slab's far face, which DFT holds as they are. r²SCAN+rVV10 in our DFT code (PAW, 480 eV, dipole correction) relaxed up to 6 Å on each side of the interface, and the same atoms of each slab alone, for up to three pairs of endings. The values are those of the pair with the highest work of separation less the cost of its two cuts, which is the potential's less what the bare slabs gain in DFT. Band edges are those of the unstrained bulk crystals in HSE06, plus any spin–orbit shift from r²SCAN in VASP, lined up by the atoms' potentials in each slab's middle, and followed to the interface along any field there.", "check_against_measurements": {"summary": "The valence offsets were compared with published measurements on 103 pairs, whatever face was measured, and the conduction offsets on 40, many of them derived from measured gaps. They were 0.91 and 0.93 eV off (root mean square). Half of the valence offsets were within 0.38 eV, but 19 missed by over 1 eV, and the worst by 3.9 eV. Sorted afterwards, those with a face that is said to be made neutral by a partly filled plane, or with a warning of a field, did no better than predicting no change, and those with a gap of over 6 eV were about 1.2 eV off. The work and the dipole are unchecked. About a fifth of the library was added after this comparison: most of its magnets, ordered alloys and semimetals, every crystal of over 24 atoms, and those with Pr, Nd or a noble gas.", "properties": {"valence offset": {"bar": "missed, with a mean error in a change of 0.92 eV, against a bar of 0.35 and 1.76 for predicting no change", "least_change_taken_as_resolved": "0.95 eV"}, "conduction offset": {"bar": "missed, with a mean error in a change of 0.70 eV, against a bar of 0.35 and 1.42 for predicting no change", "least_change_taken_as_resolved": "0.95 eV"}}}, "warnings": ["Nothing tests how far the two crystals would react in time, or whether this interface could be grown. Other faces, endings or oxygen contents can give very different values."], "caution": "Some of these results are doubtful; see the notes after them.", "substrate": {"formula": "HfS2", "space_group": "P-3m1", "lattice_lengths_A": [3.63, 3.63, 5.885], "face": "(0001)", "cells_in_the_ending": 1, "outer_planes_before_relaxing": "S, Hf at 1.4 Å, S at 2.9 Å", "on_the_relaxed_bare_face": "each element's outermost atom lies at a depth of 0.0 Å for S and 1.4 Å for Hf", "hse06_gap_eV": 1.85, "r2scan_rvv10_gap_without_spin_orbit_coupling_eV": 1.33, "spin_orbit_coupling_included": true, "bare_ionisation_energy_eV": 6.81, "bare_electron_affinity_eV": 4.96}, "film": {"formula": "CaCd2Sb2", "space_group": "P-3m1", "lattice_lengths_A": [4.666, 4.666, 7.579], "face": "(0001)", "cells_in_the_ending": 1, "outer_planes_before_relaxing": "Cd, Sb at 1.0 Å, Ca at 2.8 Å", "on_the_relaxed_bare_face": "each element's outermost atom lies at a depth of 0.0 Å for Cd, 0.4 Å for Sb and 2.4 Å for Ca", "note": "The lattice lengths are the unstrained crystal's, and the bare levels the strained film's.", "hse06_gap_eV": 0.58, "r2scan_rvv10_gap_without_spin_orbit_coupling_eV": 0.54, "spin_orbit_coupling_included": true, "bare_ionisation_energy_eV": 4.23, "bare_electron_affinity_eV": 3.65}, "fit": "4 cells of CaCd₂Sb₂(0001) on 7 of HfS₂(0001), with [2-1-10] along [5-4-10], in 79.9 Å² and 144 atoms; the film is strained by +2.9% and +2.9% in the plane and −1.9% along its normal", "values": {"valence_offset_eV": 1.88, "conduction_offset_eV": 0.62, "work_of_separation_J_per_m2": 0.37, "shortest_distance_across_A": 2.87, "interface_dipole_eV": -0.69, "alignment": "a broken gap (type III), with the lower conduction edge in HfS₂ and the higher valence edge in CaCd₂Sb₂"}, "standard_errors": {"valence_offset_eV": 0.2, "conduction_offset_eV": 0.2, "interface_dipole_eV": 0.2}, "definitions": {"valence_offset_eV": "The film's valence edge less the substrate's.", "conduction_offset_eV": "The film's conduction edge less the substrate's.", "work_of_separation_J_per_m2": "The energy to part the interface into two relaxed slabs, with the film still strained.", "shortest_distance_across_A": "The shortest distance between an atom of the substrate and one of the film.", "interface_dipole_eV": "How far joining raises the film's levels against the substrate's, from where a common vacuum level puts them.", "standard_errors": "Rough allowances for tied endings, a field in a slab, charge in r²SCAN's bands or a semimetal's gap on the k-mesh. They aren't statistical, and leave out the method's own error."}, "search": ["the learned potential PET-MAD, with D3's dispersion, relaxed 32 placings, and has a work of separation of 0.47 J/m² for this one", "HfS₂ ends, before relaxing and in one cell of its face, in S, Hf at 1.4 Å, S at 2.9 Å", "CaCd₂Sb₂ ends, before relaxing and in one cell of its face, in Cd, Sb at 1.0 Å, Ca at 2.8 Å"], "other_endings": [], "bonding": "shortest distance across 2.87 Å (Cd–S, the film's atom first); contacts within 1.17 times their covalent radii and 0.7 Å of both atoms' shortest: Cd–S 2.5 per nm² at 2.87–2.89 Å", "structure": {"cell_A": [[-1.815, 9.431, 0.0], [-7.26, -6.287, 0.0], [0.0, 0.0, 56.0]], "symbols": "S Hf S S Hf S S Hf S S Hf S S Hf S S Hf S S Hf S S Hf S S Hf S S Hf S S Hf S S Hf S S Hf S S Hf S S Hf S S Hf S S Hf S S Hf S S Hf S S Hf S S Hf S S Hf S S Hf S S Hf S S Hf S S Hf S S Hf S S Hf S Cd Sb Ca Sb Cd Cd Sb Ca Sb Cd Cd Sb Ca Sb Cd Cd Sb Ca Sb Cd Cd Sb Ca Sb Cd Cd Sb Ca Sb Cd Cd Sb Ca Sb Cd Cd Sb Ca Sb Cd Cd Sb Ca Sb Cd Cd Sb Ca Sb Cd Cd Sb Ca Sb Cd Cd Sb Ca Sb Cd", "substrate_atoms": 84, "positions_from_the_learned_potential_A": [[-3.63, -2.1, 6.51], [-5.45, -3.16, 7.94], [-5.45, -1.06, 9.38], [-3.63, -2.1, 12.39], [-5.44, -3.14, 13.82], [-5.44, -1.05, 15.26], [-3.63, -2.1, 18.27], [-5.44, -3.14, 19.71], [-5.44, -1.05, 21.15], [-3.6, -2.08, 24.09], [-5.41, -3.12, 25.5], [-5.43, -1.03, 26.92], [-5.45, 1.04, 6.51], [-7.27, -0.01, 7.94], [-7.26, 2.09, 9.38], [-5.44, 1.05, 12.39], [-7.26, 0.0, 13.82], [-7.26, 2.1, 15.26], [-5.44, 1.05, 18.27], [-7.26, 0.0, 19.71], [-7.26, 2.1, 21.15], [-5.46, 1.08, 24.09], [-7.25, -0.02, 25.5], [-7.25, 2.07, 27.01], [-1.82, 1.04, 6.51], [-3.64, -0.01, 7.94], [-3.63, 2.09, 9.38], [-1.81, 1.05, 12.39], [-3.63, 0.0, 13.82], [-3.63, 2.1, 15.26], [-1.81, 1.05, 18.27], [-3.63, 0.0, 19.71], [-3.63, 2.1, 21.15], [-1.78, 1.06, 24.13], [-3.64, 0.03, 25.5], [-3.63, 2.11, 27.0], [-3.63, 4.18, 6.51], [-5.45, 3.13, 7.94], [-5.45, 5.23, 9.38], [-3.63, 4.19, 12.39], [-5.44, 3.14, 13.82], [-5.44, 5.24, 15.26], [-3.63, 4.19, 18.27], [-5.44, 3.14, 19.71], [-5.44, 5.24, 21.15], [-3.62, 4.2, 24.12], [-5.43, 3.16, 25.55], [-5.43, 5.26, 26.99], [-7.26, 4.18, 6.51], [-1.82, 9.42, 7.94], [-7.26, -4.2, 9.38], [-7.26, 4.19, 12.39], [0.0, 0.0, 13.82], [-7.26, -4.19, 15.26], [-7.26, 4.19, 18.27], [0.0, 0.0, 19.71], [-7.26, -4.19, 21.15], [-7.26, 4.18, 24.13], [-7.25, -6.27, 25.58], [-7.21, -4.15, 27.01], [-7.26, -2.1, 6.51], [-1.82, 3.13, 7.94], [-1.82, 5.23, 9.38], [-7.26, -2.1, 12.39], [-1.81, 3.14, 13.82], [-1.81, 5.24, 15.26], [-7.26, -2.1, 18.27], [-1.81, 3.14, 19.71], [-1.81, 5.24, 21.15], [-7.26, -2.11, 24.09], [-1.81, 3.16, 25.54], [-1.8, 5.25, 27.0], [-1.82, 7.33, 6.51], [-3.64, 6.27, 7.94], [-1.82, -1.06, 9.38], [-1.81, 7.33, 12.39], [-3.63, 6.29, 13.82], [-1.81, -1.05, 15.26], [-1.81, 7.33, 18.27], [-3.63, 6.29, 19.71], [-1.81, -1.05, 21.15], [-1.82, 7.37, 24.13], [-3.62, 6.3, 25.54], [-1.84, -1.01, 27.01], [-2.66, 6.89, 49.49], [-2.66, -0.44, 49.03], [-3.57, -3.07, 47.1], [-2.66, 6.89, 45.38], [-2.66, -0.45, 44.42], [-2.66, 6.89, 42.42], [-2.66, -0.45, 41.46], [-3.57, -3.07, 39.7], [-2.66, 6.89, 37.94], [-2.66, -0.45, 36.98], [-2.66, 6.89, 34.99], [-2.67, -0.44, 34.06], [-3.57, -3.04, 32.26], [-2.62, 6.87, 30.55], [-2.63, -0.5, 29.72], [-1.76, 2.17, 49.49], [-3.57, 4.27, 49.03], [-4.48, 1.65, 47.1], [-1.75, 2.17, 45.38], [-3.57, 4.27, 44.42], [-1.76, 2.17, 42.42], [-3.57, 4.27, 41.46], [-4.48, 1.65, 39.7], [-1.75, 2.17, 37.94], [-3.57, 4.27, 36.98], [-1.76, 2.17, 34.99], [-3.57, 4.27, 34.06], [-4.51, 1.63, 32.27], [-1.81, 2.13, 30.54], [-3.58, 4.27, 29.81], [-6.29, 3.75, 49.49], [-6.29, -3.59, 49.03], [-7.2, -6.21, 47.1], [-6.29, 3.75, 45.38], [-6.29, -3.59, 44.42], [-6.29, 3.74, 42.42], [-6.29, -3.59, 41.46], [-7.2, -6.21, 39.7], [-6.29, 3.75, 37.94], [-6.29, -3.59, 36.98], [-6.29, 3.74, 34.99], [-6.29, -3.59, 34.06], [-7.2, -6.22, 32.29], [-6.31, 3.8, 30.54], [-6.37, -3.61, 29.73], [-5.39, -0.97, 49.49], [-7.2, 1.13, 49.03], [-8.1, -1.5, 47.1], [-5.38, -0.97, 45.38], [-7.2, 1.13, 44.42], [-5.39, -0.97, 42.42], [-7.2, 1.12, 41.46], [-8.11, -1.5, 39.7], [-5.38, -0.97, 37.94], [-7.2, 1.13, 36.98], [-5.39, -0.97, 34.99], [-7.21, 1.12, 34.06], [-8.09, -1.52, 32.27], [-5.4, -0.97, 30.44], [-7.19, 1.18, 29.71]], "relaxed_positions_A": [[-3.63, -2.1, 6.51], [-5.45, -3.16, 7.94], [-5.45, -1.06, 9.38], [-3.63, -2.1, 12.39], [-5.44, -3.14, 13.82], [-5.44, -1.05, 15.26], [-3.63, -2.1, 18.27], [-5.44, -3.14, 19.71], [-5.44, -1.05, 21.15], [-3.59, -2.08, 24.09], [-5.42, -3.12, 25.51], [-5.43, -1.04, 26.93], [-5.45, 1.04, 6.51], [-7.27, -0.01, 7.94], [-7.26, 2.09, 9.38], [-5.44, 1.05, 12.39], [-7.26, 0.0, 13.82], [-7.26, 2.1, 15.26], [-5.44, 1.05, 18.27], [-7.26, 0.0, 19.71], [-7.26, 2.1, 21.15], [-5.45, 1.09, 24.1], [-7.25, -0.01, 25.51], [-7.25, 2.07, 27.03], [-1.82, 1.04, 6.51], [-3.64, -0.01, 7.94], [-3.63, 2.09, 9.38], [-1.81, 1.05, 12.39], [-3.63, 0.0, 13.82], [-3.63, 2.1, 15.26], [-1.81, 1.05, 18.27], [-3.63, 0.0, 19.71], [-3.63, 2.1, 21.15], [-1.78, 1.07, 24.13], [-3.64, 0.02, 25.5], [-3.63, 2.09, 27.01], [-3.63, 4.18, 6.51], [-5.45, 3.13, 7.94], [-5.45, 5.23, 9.38], [-3.63, 4.19, 12.39], [-5.44, 3.14, 13.82], [-5.44, 5.24, 15.26], [-3.63, 4.19, 18.27], [-5.44, 3.14, 19.71], [-5.44, 5.24, 21.15], [-3.62, 4.21, 24.12], [-5.43, 3.16, 25.56], [-5.44, 5.26, 27.0], [-7.26, 4.18, 6.51], [-1.82, 9.42, 7.94], [-7.26, -4.2, 9.38], [-7.26, 4.19, 12.39], [0.0, 0.0, 13.82], [-7.26, -4.19, 15.26], [-7.26, 4.19, 18.27], [0.0, 0.0, 19.71], [-7.26, -4.19, 21.15], [-7.26, 4.18, 24.13], [-7.25, -6.27, 25.59], [-7.22, -4.16, 27.03], [-7.26, -2.1, 6.51], [-1.82, 3.13, 7.94], [-1.82, 5.23, 9.38], [-7.26, -2.1, 12.39], [-1.81, 3.14, 13.82], [-1.81, 5.24, 15.26], [-7.26, -2.1, 18.27], [-1.81, 3.14, 19.71], [-1.81, 5.24, 21.15], [-7.27, -2.1, 24.09], [-1.81, 3.16, 25.56], [-1.8, 5.25, 27.01], [-1.82, 7.33, 6.51], [-3.64, 6.27, 7.94], [-1.82, -1.06, 9.38], [-1.81, 7.33, 12.39], [-3.63, 6.29, 13.82], [-1.81, -1.05, 15.26], [-1.81, 7.33, 18.27], [-3.63, 6.29, 19.71], [-1.81, -1.05, 21.15], [-1.82, 7.37, 24.14], [-3.62, 6.29, 25.56], [-1.84, -1.02, 27.03], [-2.67, 6.89, 49.52], [-2.67, -0.44, 49.06], [-3.57, -3.07, 47.12], [-2.67, 6.89, 45.4], [-2.66, -0.45, 44.44], [-2.67, 6.89, 42.45], [-2.67, -0.45, 41.49], [-3.57, -3.07, 39.73], [-2.67, 6.89, 37.97], [-2.66, -0.45, 37.0], [-2.67, 6.89, 35.01], [-2.67, -0.44, 34.09], [-3.58, -3.04, 32.28], [-2.63, 6.87, 30.54], [-2.64, -0.5, 29.75], [-1.76, 2.17, 49.52], [-3.58, 4.27, 49.06], [-4.48, 1.65, 47.12], [-1.76, 2.17, 45.4], [-3.57, 4.27, 44.44], [-1.76, 2.17, 42.45], [-3.58, 4.27, 41.49], [-4.48, 1.65, 39.73], [-1.76, 2.17, 37.97], [-3.57, 4.27, 37.0], [-1.76, 2.17, 35.01], [-3.57, 4.27, 34.08], [-4.51, 1.63, 32.28], [-1.8, 2.13, 30.53], [-3.58, 4.26, 29.87], [-6.3, 3.75, 49.52], [-6.3, -3.59, 49.06], [-7.2, -6.21, 47.12], [-6.3, 3.75, 45.4], [-6.29, -3.59, 44.44], [-6.3, 3.74, 42.45], [-6.3, -3.59, 41.49], [-7.2, -6.21, 39.73], [-6.3, 3.75, 37.97], [-6.29, -3.59, 37.0], [-6.3, 3.74, 35.01], [-6.29, -3.59, 34.09], [-7.21, -6.21, 32.3], [-6.32, 3.77, 30.53], [-6.35, -3.61, 29.76], [-5.39, -0.97, 49.52], [-7.21, 1.13, 49.06], [-8.11, -1.5, 47.12], [-5.39, -0.97, 45.4], [-7.2, 1.13, 44.44], [-5.39, -0.97, 42.45], [-7.21, 1.12, 41.49], [-8.11, -1.5, 39.73], [-5.39, -0.97, 37.97], [-7.2, 1.13, 37.0], [-5.39, -0.97, 35.01], [-7.21, 1.12, 34.09], [-8.09, -1.51, 32.28], [-5.39, -0.99, 30.44], [-7.19, 1.16, 29.75]], "largest_force_eV_per_A": 0.03}, "notes_on_the_results": {"warnings": ["The slab of CaCd₂Sb₂ carries a field, by which its levels are put 0.12 eV higher at the interface than in its middle. The values are less sure for that.", "In r²SCAN's narrower gaps the two crystals' bands overlap, so charge that passes between them may make the offsets too small."]}, "run_times": ["structure search with the learned potential PET-MAD and D3 (144 atoms): 125 s on 16 vCPUs (AMD EPYC).", "r²SCAN+rVV10 potentials and edges of a bulk crystal in our DFT code, 2 runs (3 to 5 atoms): 4 to 5 s each on 16 vCPUs (AMD EPYC).", "HSE06 band edges of a bulk crystal in our DFT code, 2 runs (3 to 5 atoms): 7 to 8 s each on 16 vCPUs (AMD EPYC).", "r²SCAN+rVV10 relaxation of a slab in our DFT code, 3 runs (60 to 144 atoms): 29 to 431 s each on 16 vCPUs (AMD EPYC, Intel Xeon).", "r²SCAN+rVV10 single point of a slab in our DFT code, 3 runs (60 to 144 atoms): 187 to 1,220 s each on 16 vCPUs (Intel Xeon)."]}